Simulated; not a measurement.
{"material": "P4₂/nmc ZrO₂(100) on P-4m2 AlInAs₂(100) [zincblende (110)]", "family": "junctions of semiconductors and insulators", "design": {"substrate": "AlInAs2", "film": "ZrO2 P4_2/nmc", "fit": 1}, "method": "One abrupt interface between two stoichiometric slabs in vacuum, at 0 K, with the film strained to the substrate. Indices are on the axes of each space group's standard setting. Each crystal was relaxed beforehand in r²SCAN+rVV10 in VASP. The learned potential PET-MAD ranked its faces and endings, and with D3 chose the arrangement, and but for magnetic metals and some other magnets set the film's thinning and inner displacements and each slab's far face, which DFT holds as they are. r²SCAN+rVV10 in our DFT code (PAW, 480 eV, dipole correction) relaxed up to 6 Å on each side of the interface, and the same atoms of each slab alone, for up to three pairs of endings. The values are those of the pair with the highest work of separation less the cost of its two cuts, which is the potential's less what the bare slabs gain in DFT. Band edges are those of the unstrained bulk crystals in HSE06, plus any spin–orbit shift from r²SCAN in VASP, lined up by the atoms' potentials in each slab's middle, and followed to the interface along any field there.", "check_against_measurements": {"summary": "The valence offsets were compared with published measurements on 103 pairs, whatever face was measured, and the conduction offsets on 40, many of them derived from measured gaps. They were 0.91 and 0.93 eV off (root mean square). Half of the valence offsets were within 0.38 eV, but 19 missed by over 1 eV, and the worst by 3.9 eV. Sorted afterwards, those with a face that is said to be made neutral by a partly filled plane, or with a warning of a field, did no better than predicting no change, and those with a gap of over 6 eV were about 1.2 eV off. The work and the dipole are unchecked. About a fifth of the library was added after this comparison: most of its magnets, ordered alloys and semimetals, every crystal of over 24 atoms, and those with Pr, Nd or a noble gas.", "properties": {"valence offset": {"bar": "missed, with a mean error in a change of 0.92 eV, against a bar of 0.35 and 1.76 for predicting no change", "least_change_taken_as_resolved": "0.95 eV"}, "conduction offset": {"bar": "missed, with a mean error in a change of 0.70 eV, against a bar of 0.35 and 1.42 for predicting no change", "least_change_taken_as_resolved": "0.95 eV"}}}, "warnings": ["Under this face, AlInAs₂'s ordered cell has planes with unlike shares of In and Al, where a random alloy's are alike. So its bare levels and the values belong to this ordering and ending, and needn't be the alloy's.", "AlInAs₂ is a small ordered cell, which stands for a crystal whose mixed atoms are usually disordered. Its gap and band edges may differ from a random one's by a few tenths of an eV.", "Nothing tests how far the two crystals would react in time, or whether this interface could be grown. Other faces, endings or oxygen contents can give very different values."], "caution": "Some of these results are doubtful; see the notes after them.", "substrate": {"formula": "AlInAs2", "space_group": "P-4m2", "lattice_lengths_A": [4.14, 4.14, 5.898], "face": "(100)", "cells_in_the_ending": 1, "outer_planes_before_relaxing": "AlAs, InAs at 2.1 Å", "on_the_relaxed_bare_face": "each element's outermost atom lies at a depth of 0.0 Å for As, 0.8 Å for Al and 2.2 Å for In", "hse06_gap_eV": 1.4, "r2scan_rvv10_gap_without_spin_orbit_coupling_eV": 1.22, "spin_orbit_coupling_included": true, "bare_ionisation_energy_eV": 5.44, "bare_electron_affinity_eV": 4.05}, "film": {"formula": "ZrO2", "space_group": "P4_2/nmc", "lattice_lengths_A": [3.596, 3.596, 5.201], "face": "(100)", "cells_in_the_ending": 1, "outer_planes_before_relaxing": "ZrO₂, ZrO₂ at 1.8 Å", "on_the_relaxed_bare_face": "each element's outermost atom lies at a depth of 0.0 Å for O and 0.3 Å for Zr", "note": "The lattice lengths are the unstrained crystal's, and the bare levels the strained film's.", "hse06_gap_eV": 5.69, "r2scan_rvv10_gap_without_spin_orbit_coupling_eV": 4.58, "spin_orbit_coupling_included": true, "bare_ionisation_energy_eV": 6.93, "bare_electron_affinity_eV": 1.24}, "fit": "4 cells of ZrO₂(100) on 3 of AlInAs₂(100), with [010] along [011], in 73.3 Å² and 204 atoms; the film is strained by +0.2% and −2.3% in the plane and +0.5% along its normal", "values": {"valence_offset_eV": -3.99, "conduction_offset_eV": 0.3, "work_of_separation_J_per_m2": 1.2, "shortest_distance_across_A": 1.72, "interface_dipole_eV": -2.5, "alignment": "straddling (type I), with the lower conduction edge in AlInAs₂ and the higher valence edge in AlInAs₂"}, "standard_errors": {}, "definitions": {"valence_offset_eV": "The film's valence edge less the substrate's.", "conduction_offset_eV": "The film's conduction edge less the substrate's.", "work_of_separation_J_per_m2": "The energy to part the interface into two relaxed slabs, with the film still strained.", "shortest_distance_across_A": "The shortest distance between an atom of the substrate and one of the film.", "interface_dipole_eV": "How far joining raises the film's levels against the substrate's, from where a common vacuum level puts them."}, "search": ["the learned potential PET-MAD, with D3's dispersion, relaxed 32 placings of 2 pairs of endings, and has a work of separation of 1.30 J/m² for this one", "AlInAs₂ ends, before relaxing and in one cell of its face, in AlAs, InAs at 2.1 Å", "ZrO₂ ends, before relaxing and in one cell of its face, in ZrO₂, ZrO₂ at 1.8 Å", "AlInAs₂'s indices are on its ordered cell's axes, and its (100) is the (110) face of its parent zincblende"], "other_endings": ["in the same DFT with AlInAs₂ ending in InAs, AlAs at 2.1 Å, which ranks 0.54 J/m² behind: valence offset −3.35 eV, conduction offset +0.94 eV, dipole −1.75 eV and work of separation 0.66 J/m², with a bare ionisation energy of 5.33 eV for AlInAs₂ and O–In nearest across (its joined cell's furthest atom, of O, moved 1.50 Å; less sure, for a rearranged joined cell and the start of a reaction or of mixing)"], "bonding": "shortest distance across 1.72 Å (O–Al, the film's atom first); contacts within 1.17 times their covalent radii and 0.7 Å of both atoms' shortest: O–Al 2.7 per nm² at 1.72–1.76 Å, Zr–As 2.7 per nm² at 2.82–2.88 Å", "structure": {"cell_A": [[4.14, 5.898, 0.0], [-8.28, 5.898, 0.0], [0.0, 0.0, 57.6]], "symbols": "In As Al As In As Al As In As Al As In As Al As In As Al As In As Al As In As Al As In As Al As In As Al As In As Al As In As Al As In As Al As In As Al As In As Al As In As Al As In As Al As In As Al As In As Al As Zr O O Zr O O Zr O O Zr O O Zr O O Zr O O Zr O O Zr O O Zr O O Zr O O Zr O O Zr O O Zr O O Zr O O Zr O O Zr O O Zr O O Zr O O Zr O O Zr O O Zr O O Zr O O Zr O O Zr O O Zr O O Zr O O Zr O O Zr O O Zr O O Zr O O Zr O O Zr O O Zr O O Zr O O Zr O O Zr O O Zr O O Zr O O Zr O O Zr O O Zr O O Zr O O Zr O O Zr O O", "substrate_atoms": 72, "positions_from_the_learned_potential_A": [[-4.14, 5.46, 7.49], [-2.07, 9.97, 6.84], [-2.07, 8.85, 9.02], [-4.14, 7.5, 9.08], [-4.14, 5.88, 11.18], [-2.07, 10.16, 11.14], [-2.07, 8.85, 13.23], [-4.14, 7.5, 13.23], [-4.14, 5.9, 15.3], [-2.07, 10.2, 15.3], [-2.07, 8.85, 17.37], [-4.14, 7.5, 17.37], [-4.14, 5.9, 19.44], [-2.07, 10.2, 19.44], [-2.07, 8.85, 21.51], [-4.14, 7.5, 21.51], [-4.14, 5.9, 23.58], [-2.07, 10.2, 23.58], [-2.08, 8.83, 25.62], [-4.14, 7.48, 25.64], [-4.12, 5.89, 27.76], [-2.08, 10.23, 27.65], [-2.14, 8.42, 29.26], [-4.23, 7.42, 29.85], [-4.14, 11.36, 7.49], [2.07, 4.08, 6.84], [-6.21, 8.85, 9.02], [0.0, 1.6, 9.08], [-4.14, 11.78, 11.18], [2.07, 4.27, 11.14], [2.07, 2.95, 13.23], [0.0, 1.6, 13.23], [0.0, 0.0, 15.3], [2.07, 4.3, 15.3], [2.07, 2.95, 17.37], [0.0, 1.6, 17.37], [0.0, 0.0, 19.44], [2.07, 4.3, 19.44], [2.07, 2.95, 21.51], [0.0, 1.6, 21.51], [0.0, 0.0, 23.58], [2.07, 4.3, 23.58], [-6.19, 8.85, 25.62], [0.02, 1.6, 25.67], [0.04, 0.13, 27.88], [2.12, 4.43, 27.56], [2.19, 3.12, 29.59], [0.14, 1.76, 29.96], [-0.0, 5.46, 7.49], [-2.07, 4.08, 6.84], [-2.07, 2.95, 9.02], [0.0, 7.5, 9.08], [0.0, 5.88, 11.18], [-2.07, 4.27, 11.14], [-2.07, 2.95, 13.23], [0.0, 7.5, 13.23], [-0.0, 5.9, 15.3], [-2.07, 4.3, 15.3], [-2.07, 2.95, 17.37], [0.0, 7.5, 17.37], [-0.0, 5.9, 19.44], [-2.07, 4.3, 19.44], [-2.07, 2.95, 21.51], [0.0, 7.5, 21.51], [-0.0, 5.9, 23.58], [-2.07, 4.3, 23.58], [-2.09, 2.89, 25.61], [-0.04, 7.44, 25.71], [-0.08, 5.79, 27.83], [-2.13, 4.18, 27.66], [-2.16, 2.81, 29.71], [-0.1, 7.3, 30.01], [0.92, 1.53, 50.45], [1.04, 3.65, 50.76], [-5.26, 8.14, 50.71], [-0.09, 4.45, 49.12], [-0.16, 2.3, 48.89], [-6.35, 6.7, 48.87], [-7.1, 7.25, 46.96], [1.43, 3.38, 46.97], [-4.79, 7.8, 47.09], [0.17, 4.26, 45.25], [-0.02, 2.19, 45.25], [-6.23, 6.62, 45.25], [-7.06, 7.22, 43.44], [1.41, 3.39, 43.45], [-4.8, 7.81, 43.44], [0.17, 4.26, 41.64], [-0.02, 2.19, 41.64], [-6.23, 6.62, 41.64], [-7.06, 7.22, 39.83], [1.41, 3.39, 39.83], [-4.8, 7.81, 39.83], [0.17, 4.26, 38.02], [-0.02, 2.19, 38.02], [-6.23, 6.62, 38.02], [-7.02, 7.22, 36.25], [1.36, 3.4, 36.27], [-4.86, 7.84, 36.16], [0.07, 4.33, 34.42], [0.14, 2.31, 34.19], [-6.29, 6.46, 34.42], [-7.27, 7.06, 32.62], [2.41, 4.27, 30.89], [-5.52, 8.24, 32.79], [-3.22, 4.48, 50.45], [-3.1, 6.6, 50.76], [-1.12, 5.19, 50.71], [-4.23, 7.4, 49.12], [-4.3, 5.25, 48.89], [-2.21, 3.75, 48.87], [-2.96, 4.3, 46.96], [-2.71, 6.33, 46.97], [-0.65, 4.85, 47.09], [-3.97, 7.21, 45.25], [-4.16, 5.14, 45.25], [-2.09, 3.67, 45.25], [-2.92, 4.27, 43.44], [-2.73, 6.33, 43.45], [-0.66, 4.86, 43.44], [-3.97, 7.21, 41.64], [-4.16, 5.14, 41.64], [-2.09, 3.67, 41.64], [-2.92, 4.27, 39.83], [-2.73, 6.33, 39.83], [-0.66, 4.86, 39.83], [-3.97, 7.21, 38.02], [-4.16, 5.14, 38.02], [-2.09, 3.67, 38.02], [-2.98, 4.31, 36.25], [-2.7, 6.33, 36.43], [-0.71, 4.93, 36.14], [-4.23, 7.39, 34.19], [-4.12, 5.28, 34.51], [-2.17, 3.46, 34.35], [-2.97, 4.54, 32.73], [-3.03, 6.62, 32.57], [-0.88, 5.15, 32.84], [2.99, 4.48, 50.45], [3.11, 6.6, 50.76], [-3.19, 11.09, 50.71], [1.98, 7.4, 49.12], [1.91, 5.25, 48.89], [-4.28, 9.65, 48.87], [-5.03, 10.2, 46.96], [3.5, 6.33, 46.97], [-2.72, 10.75, 47.09], [2.24, 7.21, 45.25], [2.05, 5.14, 45.25], [-4.16, 9.57, 45.25], [-4.99, 10.16, 43.44], [3.48, 6.33, 43.45], [-2.73, 10.76, 43.44], [2.24, 7.21, 41.64], [2.05, 5.14, 41.64], [-4.16, 9.57, 41.64], [-4.99, 10.16, 39.83], [3.48, 6.33, 39.83], [-2.73, 10.76, 39.83], [2.24, 7.21, 38.02], [2.05, 5.14, 38.02], [-4.16, 9.57, 38.02], [-4.98, 10.12, 36.23], [3.43, 6.38, 36.03], [-2.79, 10.79, 36.27], [2.27, 7.22, 34.51], [1.98, 4.96, 34.26], [-4.05, 9.6, 34.42], [-5.02, 10.37, 32.61], [3.12, 6.57, 32.71], [-2.99, 10.93, 32.48], [-1.15, 7.43, 50.45], [-1.03, 9.55, 50.76], [0.95, 8.14, 50.71], [-2.16, 10.35, 49.12], [-2.23, 8.19, 48.89], [-0.14, 6.7, 48.87], [-0.89, 7.25, 46.96], [-0.64, 9.28, 46.97], [1.42, 7.8, 47.09], [-1.9, 10.16, 45.25], [-2.09, 8.09, 45.25], [-0.02, 6.62, 45.25], [-0.86, 7.22, 43.44], [-0.66, 9.28, 43.45], [1.41, 7.81, 43.44], [-1.9, 10.16, 41.64], [-2.09, 8.09, 41.64], [-0.02, 6.62, 41.64], [-0.86, 7.22, 39.83], [-0.66, 9.28, 39.83], [1.41, 7.81, 39.83], [-1.9, 10.16, 38.02], [-2.09, 8.09, 38.02], [-0.02, 6.62, 38.02], [-0.9, 7.26, 36.26], [-0.73, 9.34, 36.15], [-2.76, 1.97, 36.31], [-1.89, 10.16, 34.38], [-2.16, 7.99, 34.48], [0.19, 6.88, 34.35], [-1.1, 7.25, 32.77], [-0.62, 9.27, 32.83], [-2.51, 3.86, 31.02]], "relaxed_positions_A": [[-4.14, 5.46, 7.49], [-2.07, 9.97, 6.84], [-2.07, 8.85, 9.02], [-4.14, 7.5, 9.08], [-4.14, 5.88, 11.18], [-2.07, 10.16, 11.14], [-2.07, 8.85, 13.23], [-4.14, 7.5, 13.23], [-4.14, 5.9, 15.3], [-2.07, 10.2, 15.3], [-2.07, 8.85, 17.37], [-4.14, 7.5, 17.37], [-4.14, 5.9, 19.44], [-2.07, 10.2, 19.44], [-2.07, 8.85, 21.51], [-4.14, 7.5, 21.51], [-4.14, 5.9, 23.58], [-2.07, 10.2, 23.58], [-2.08, 8.84, 25.62], [-4.14, 7.48, 25.66], [-4.11, 5.91, 27.77], [-2.07, 10.24, 27.68], [-2.16, 8.44, 29.3], [-4.23, 7.41, 29.92], [-4.14, 11.36, 7.49], [2.07, 4.08, 6.84], [-6.21, 8.85, 9.02], [0.0, 1.6, 9.08], [-4.14, 11.78, 11.18], [2.07, 4.27, 11.14], [2.07, 2.95, 13.23], [0.0, 1.6, 13.23], [0.0, 0.0, 15.3], [2.07, 4.3, 15.3], [2.07, 2.95, 17.37], [0.0, 1.6, 17.37], [0.0, 0.0, 19.44], [2.07, 4.3, 19.44], [2.07, 2.95, 21.51], [0.0, 1.6, 21.51], [0.0, 0.0, 23.58], [2.07, 4.3, 23.58], [-6.19, 8.87, 25.62], [0.03, 1.61, 25.68], [0.05, 0.13, 27.86], [2.12, 4.45, 27.57], [2.2, 3.12, 29.58], [0.15, 1.76, 29.97], [-0.0, 5.46, 7.49], [-2.07, 4.08, 6.84], [-2.07, 2.95, 9.02], [0.0, 7.5, 9.08], [0.0, 5.88, 11.18], [-2.07, 4.27, 11.14], [-2.07, 2.95, 13.23], [0.0, 7.5, 13.23], [0.0, 5.9, 15.3], [-2.07, 4.3, 15.3], [-2.07, 2.95, 17.37], [0.0, 7.5, 17.37], [0.0, 5.9, 19.44], [-2.07, 4.3, 19.44], [-2.07, 2.95, 21.51], [0.0, 7.5, 21.51], [0.0, 5.9, 23.58], [-2.07, 4.3, 23.58], [-2.09, 2.9, 25.61], [-0.04, 7.45, 25.72], [-0.08, 5.8, 27.81], [-2.13, 4.2, 27.68], [-2.15, 2.79, 29.7], [-0.11, 7.29, 30.04], [0.93, 1.51, 50.45], [1.05, 3.63, 50.77], [-5.25, 8.12, 50.72], [-0.08, 4.44, 49.13], [-0.15, 2.28, 48.9], [-6.35, 6.69, 48.88], [-7.09, 7.24, 46.97], [1.43, 3.36, 46.97], [-4.78, 7.78, 47.1], [0.18, 4.24, 45.26], [-0.01, 2.18, 45.26], [-6.22, 6.6, 45.26], [-7.06, 7.2, 43.45], [1.41, 3.37, 43.45], [-4.8, 7.79, 43.45], [0.18, 4.24, 41.64], [-0.01, 2.18, 41.64], [-6.22, 6.6, 41.64], [-7.06, 7.2, 39.83], [1.41, 3.37, 39.84], [-4.8, 7.79, 39.84], [0.18, 4.24, 38.03], [-0.01, 2.18, 38.03], [-6.22, 6.6, 38.03], [-7.0, 7.19, 36.22], [1.38, 3.38, 36.3], [-4.84, 7.81, 36.17], [0.08, 4.3, 34.41], [0.17, 2.28, 34.23], [-6.27, 6.42, 34.41], [-7.28, 7.02, 32.58], [2.38, 4.26, 30.91], [-5.53, 8.23, 32.84], [-3.21, 4.46, 50.45], [-3.09, 6.58, 50.77], [-1.11, 5.18, 50.72], [-4.22, 7.38, 49.13], [-4.29, 5.23, 48.9], [-2.21, 3.74, 48.88], [-2.95, 4.29, 46.97], [-2.71, 6.31, 46.97], [-0.64, 4.83, 47.1], [-3.96, 7.19, 45.26], [-4.15, 5.13, 45.26], [-2.08, 3.66, 45.26], [-2.92, 4.25, 43.45], [-2.73, 6.32, 43.45], [-0.66, 4.84, 43.45], [-3.96, 7.19, 41.64], [-4.15, 5.13, 41.64], [-2.08, 3.66, 41.64], [-2.92, 4.25, 39.83], [-2.73, 6.32, 39.84], [-0.66, 4.84, 39.84], [-3.96, 7.19, 38.03], [-4.15, 5.13, 38.03], [-2.08, 3.66, 38.03], [-2.97, 4.29, 36.23], [-2.68, 6.3, 36.47], [-0.69, 4.9, 36.14], [-4.22, 7.36, 34.18], [-4.09, 5.26, 34.55], [-2.16, 3.42, 34.35], [-2.97, 4.51, 32.72], [-3.03, 6.59, 32.58], [-0.88, 5.13, 32.87], [3.0, 4.46, 50.45], [3.12, 6.58, 50.77], [-3.18, 11.07, 50.72], [1.99, 7.38, 49.13], [1.92, 5.23, 48.9], [-4.28, 9.63, 48.88], [-5.02, 10.19, 46.97], [3.5, 6.31, 46.97], [-2.71, 10.73, 47.1], [2.25, 7.19, 45.26], [2.06, 5.13, 45.26], [-4.15, 9.55, 45.26], [-4.99, 10.15, 43.45], [3.48, 6.32, 43.45], [-2.73, 10.74, 43.45], [2.25, 7.19, 41.64], [2.06, 5.13, 41.64], [-4.15, 9.55, 41.64], [-4.99, 10.15, 39.83], [3.48, 6.32, 39.84], [-2.73, 10.74, 39.84], [2.25, 7.19, 38.03], [2.06, 5.13, 38.03], [-4.15, 9.55, 38.03], [-4.97, 10.09, 36.2], [3.44, 6.35, 36.05], [-2.77, 10.77, 36.28], [2.29, 7.2, 34.51], [2.0, 4.93, 34.29], [-4.02, 9.58, 34.42], [-5.01, 10.33, 32.58], [3.14, 6.54, 32.74], [-2.99, 10.91, 32.46], [-1.14, 7.41, 50.45], [-1.02, 9.53, 50.77], [0.96, 8.12, 50.72], [-2.15, 10.33, 49.13], [-2.22, 8.18, 48.9], [-0.14, 6.69, 48.88], [-0.88, 7.24, 46.97], [-0.64, 9.26, 46.97], [1.43, 7.78, 47.1], [-1.89, 10.14, 45.26], [-2.08, 8.08, 45.26], [-0.01, 6.6, 45.26], [-0.85, 7.2, 43.45], [-0.66, 9.27, 43.45], [1.41, 7.79, 43.45], [-1.89, 10.14, 41.64], [-2.08, 8.08, 41.64], [-0.01, 6.6, 41.64], [-0.85, 7.2, 39.83], [-0.66, 9.27, 39.84], [1.41, 7.79, 39.84], [-1.89, 10.14, 38.03], [-2.08, 8.08, 38.03], [-0.01, 6.6, 38.03], [-0.88, 7.25, 36.23], [-0.72, 9.31, 36.17], [-2.76, 1.94, 36.32], [-1.88, 10.14, 34.38], [-2.15, 7.95, 34.51], [0.21, 6.87, 34.33], [-1.09, 7.22, 32.75], [-0.63, 9.26, 32.87], [-2.48, 3.8, 31.05]], "largest_force_eV_per_A": 0.056}, "notes_on_the_results": {"warnings": ["The joined cell has rearranged, moving an atom of O in ZrO₂ by 2.5 Å, and another search could end elsewhere.", "The crystals have begun to react or mix, and the values include that. These atoms have lost at least half of their shortest bonds to their own crystal, and are bonded to the other: 2 O of ZrO₂ (from Zr to Al)."]}, "run_times": ["structure search with the learned potential PET-MAD and D3 (204 atoms): 607 s on 16 vCPUs (AMD EPYC).", "r²SCAN+rVV10 potentials and edges of a bulk crystal in our DFT code, 2 runs (4 to 6 atoms): 4 s each on 16 vCPUs (AMD EPYC).", "HSE06 band edges of a bulk crystal in our DFT code, 2 runs (4 to 6 atoms): 6 to 7 s each on 16 vCPUs (AMD EPYC).", "r²SCAN+rVV10 relaxation of a slab in our DFT code, 5 runs (72 to 204 atoms): 38 to 1,449 s each on 16 vCPUs (AMD EPYC, Intel Xeon).", "r²SCAN+rVV10 single point of a slab in our DFT code, 5 runs (72 to 204 atoms): 61 to 906 s each on 16 vCPUs (AMD EPYC, Intel Xeon)."]}